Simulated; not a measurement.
{"film": "amorphous In₂O₃", "defect": "one H in an oxygen vacancy", "series": "Single H atoms in oxygen vacancies in amorphous In₂O₃, from site to site", "method": "Plane-wave PAW DFT in our DFT code, at the one k-point (¼, ¼, ¼) and at the film's own fixed lattice. r²SCAN found the structures, with the middle of a smooth cutoff at 330 eV in the searches and then at 540 eV. HSE06, DD-PBE0 and HISS are single points at those structures, at 510 eV. DD-PBE0 has 1/ε∞ = 0.243 of exact exchange, by the film's calculated ε∞, and HISS is a double range-separated hybrid. An even number of electrons was relaxed without spin, and then tested for a lower magnetic state in r²SCAN, but in the hybrids only at saddles with a narrow gap. \"HSE06, relaxed\" is no single point, but has each structure converged again in HSE06. At each charge DFT relaxed starting structures about the site, and for a full shell that stayed there a learned potential proposed more. The lowest form at the site was taken, which needn't be the lowest in the cell. Where hops were searched, it then settled, step by step, into any lower minimum that it reaches with its electrons kept, either over less than 0.2 eV or, if that minimum is no hop away, by a way no higher than its lowest hop. Values are for the settled form unless they say otherwise. Only forms with the H on metal were searched, and a hydroxyl beside trapped electrons may lie lower. Further electrons count as the defect's if a metal within 4.2 Å of the H has a good share of them, so their trap may be a new bond beside it. Some starts at −1 moved metals or an O by 1 to 3 Å to make room for one, and how fast such a form arises is unknown. The learned potential followed up only the first round of those starts, and only where that gave a new or lower form. A hop moves an O or H by over 1.5 Å to another site, or changes what an H is bonded to. It keeps any trapped electrons at every minimum and saddle on its way, and in r²SCAN has a barrier back of at least 0.15 eV. Its barrier is r²SCAN's highest saddle over the start, with no zero-point energy or correction for images. Where it has several, those within 0.1 eV of that one were tested too, and some lower ones, as where its prefactor is large. Its rate adds the waiting time over any of them that lengthens the wait by a quarter or more in some method. An untested one may still be the slowest. A rate is along that one way, and counts no time in any minimum but the start. A hop's end may fall further. A single hop may be undone, so these aren't the activation energies of diffusion. Climbing-image nudged elastic bands (NEBs) ran towards the likeliest neighbouring minima. A saddle was sought at each hump, and any that converged was relaxed down both sides, until saddles, or NEBs with no hump, joined the two ends, or a few rounds had run. The lowest hops found are given, with each sort of end in turn. Rates are from harmonic transition-state theory with quantum modes and no thermal expansion, times Skodje and Truhlar's tunnelling factor for a parabolic barrier. A prefactor is one saddle's rate divided by exp(−barrier/kT), so it includes the zero-point energy, which the barrier leaves out. Every method's rate has r²SCAN's prefactor, in which any other mode within 15 cm⁻¹ of zero counts as 15. The modes are the whole cell's, at the lower cutoff. Structures and charges are r²SCAN's. In, Ga and Zn count as bonded to O within 2.65, 2.35 and 2.5 Å, and to H within 2.45, 2.2 and 2.25. A bond to O is broken or made if it passes that by 0.15 Å on both sides. Coordinates are in Å from the O, the vacant site, the H or the middle of two H.", "film's_making": "The film is modelled by 7 cubic, periodic and stoichiometric cells of 180 atoms, with no surface and no hydrogen of their own. A learned potential cooled each from a melt, at 30 K/ps from 1,900 to 700 K, at no pressure. Most compositions were cooled more slowly, but those like this one then tend to crystallise. 5 more of this film's cells were dropped for beginning to crystallise. r²SCAN relaxed the cells to zero pressure, though a cube keeps a shear stress of about 1 GPa, and aged them: it put a vacancy (neutral, and +2) or a proton at each O, or a hydride beside each metal atom, relaxed, undid that and relaxed again, and kept any form that was over 0.04 eV lower with no O–O or metal–metal bond. A wider search can still find lower ones. A sputtered or ALD film isn't made so, and its structure may differ.", "known_errors": "At 34 sites r²SCAN's search was repeated with twice the effort and another seed. Of their 50 lowest barriers, 37 stayed within 0.05 eV. The rest moved by a median of 24%, and three several-fold, mostly as the defect began in another form. At the full cutoff and with opposite finite differences, 12 hops' r²SCAN prefactors moved by 0.08 of a decade (root mean square; 20%), but the harmonic approximation itself wasn't tested. Converged again in cells eight times as large, in r²SCAN at the lower cutoff, 61 barriers moved by 0.10 eV (root mean square; 12% of their mean), and most where the defect rearranges the film widely. Nine more had saddles whose filled level lay over r²SCAN's conduction edge or within 0.3 eV of it, and at least four of those ionised. Even with their electrons kept at the defect, the nine fell by 25% on average (17% in HSE06 at those structures), and two by over 75%. At the same structures, 31 r²SCAN barriers differed in VASP by 0.05 eV (root mean square; 6%). Against the RPA at the same structures, 36 barriers of defects with H were on average 12% lower in r²SCAN, and 7 to 8% in HSE06 and DD-PBE0, while HISS's scattered by 12%. For 24 of bare vacancies, the root mean square difference was 5% in HSE06 and DD-PBE0, 10% in r²SCAN and 14% in HISS.", "lab_check": "We found no measured barrier or rate that is known to be this defect's, so these values are unchecked. Models of films' anneals and transistors' drift that were built on like calculations have missed their tests against measurements.", "cell": {"atoms": "In72 O108", "side_Å": 13.46, "film's_density_g/cm³": 6.77}, "site": "cell 3, site 153 (In4), an O that was chosen at random, apart from its cell's others", "charges": [{"charge": "+1", "start": {"vacant_O_site_in_the_perfect_film": {"its_metals_(and_how_many_O_each_has)": "In at 2.10 Å (6 O), In at 2.18 Å (5 O), In at 2.21 Å (6 O), In at 2.22 Å (6 O)", "Bader_charge_e": -1.28, "electron's_potential_energy_over_the_mean_at_O_eV": -0.24}, "hydrogen_is": "H on metal", "hydrogen": [{"nearest_O_Å": 2.519, "its_metals": "In at 1.78 Å (4 O), In at 2.25 Å (5 O)", "Bader_charge_e": -0.37}]}, "search": "79 relaxations at neighbouring places, 15 NEBs and 16 saddles", "ionising": "It can give electrons to the conduction band, as it becomes a hydroxyl. In r²SCAN the lowest such way found has its top 0.77 eV over the start. That is only an upper bound, and has no rate, since the band lies well over its true edge at this k-point.", "hops": "None with a converged saddle and its electrons trapped all the way was found within about 3 eV, which doesn't show that there is none."}], "note_on_the_runs": "A run of rough relaxations has up to four, with the time of all and the steps of the longest.", "run_times": ["rough r²SCAN relaxations of a search, in our DFT code, 36 runs (180 atoms): 484 to 853 s each on 8 vCPUs (AMD EPYC, Intel Xeon).", "rough r²SCAN bands, with their saddles and descents, in our DFT code, 15 runs (180 atoms): 121 to 2,910 s each on 8 vCPUs (AMD EPYC).", "r²SCAN saddle search and single point, in our DFT code (180 atoms): 359 s on 8 vCPUs (AMD EPYC)."]}